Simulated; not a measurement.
{"series": "Diffusion of Bi along the Σ5 (310)[001] symmetric tilt boundary of metals", "what_changes": "the host", "about": "These values are gathered from the members' own records, and the series may have further members that aren't given here. A pair of members is compared in the methods that have both. The methods disagree on it if two put it in opposite orders, each by more than any stated margin, and it's otherwise too close to tell if one is within that margin. Signs are counted likewise. A percentage is null where the mean size is within the margin. Agreement between methods doesn't show that they're right.", "quantities": [{"quantity": "activation energy in the easiest direction, in eV", "methods_and_checks": ["r²SCAN forms and saddles in the DFT code, from a learned potential's search, with the other methods as single points on those structures, scaled to their own lattices. They're at 0 K, with one defect in a small periodic cell. Each activation energy counts from the lowest state in its own cell, so a boundary that binds the mover can have a higher one than the crystal and still carry more. H, B, C, N and O were made to travel only as interstitials. This sort missed its lab check, of activation energies in metals. Differences between guests in one metal were off by 0.41 eV, or 148% of their measured size. Differences between metals' self-diffusion were off by 0.50 eV, or 54% of their measured size. Most guests' measurements are of the triple product, which includes segregation, and were compared with the route's top over the guest in the perfect crystal. The median of three of our higher-energy boundaries stood for a polycrystal. Each was taken in its easiest direction, though a real polycrystal needs the harder ones too."], "members": [{"member": "Cu (fcc)", "note": "This cell has three times the area of our usual one for this boundary, in which a defect can join its own image, so other movers' values in that one aren't strictly comparable.", "r²SCAN": 1.84, "PBEsol": 1.92, "RPBE": 1.64}, {"member": "Mo (bcc)", "note": "For Bi as an interstitial, or on a site beside an interstitial Mo atom, at the boundary: at its highest point along [001] the two sides have sheared by 0.5 Å, which one defect couldn't do to a wide boundary, so that barrier may depend on the cell's width. For Bi as an interstitial, or on a site beside an interstitial Mo atom, at the boundary: its highest hop along [001] moves 5 atoms at once, by 7.6 Å in all, in a cell only 9.3 Å wide, so its barrier may depend on that width.", "r²SCAN": 3.1, "PBEsol": 2.94, "RPBE": 2.87}, {"member": "Rh (fcc)", "note": "For Bi as an interstitial, or on a site beside an interstitial Rh atom, at the boundary: its highest hop along [001] moves 7 atoms at once, by 9.8 Å in all, in a cell only 9.7 Å wide, so its barrier may depend on that width.", "r²SCAN": 2.14, "PBEsol": 2.3, "RPBE": 2.0}, {"member": "Ir (fcc)", "r²SCAN": 2.87, "PBEsol": 3.23, "RPBE": 2.73}], "agreement": {"margin": 0.05, "all methods": {"on_each_member's_sign": {"agree": 4, "disagree": 0}, "on_each_pair's_order": {"agree": 5, "disagree": 1}}, "PBEsol against r²SCAN": {"on_each_member's_sign": {"agree": 4, "disagree": 0}, "on_each_pair's_order": {"agree": 5, "disagree": 1}, "mean_difference": 0.11, "mean_absolute_difference_as_percent_of_the_mean_size": 7.6, "mean_absolute_difference_in_changes_between_members_as_percent_of_their_mean_size": 36.4}, "RPBE against r²SCAN": {"on_each_member's_sign": {"agree": 4, "disagree": 0}, "on_each_pair's_order": {"agree": 6, "disagree": 0}, "mean_difference": -0.178, "mean_absolute_difference_as_percent_of_the_mean_size": 7.1, "mean_absolute_difference_in_changes_between_members_as_percent_of_their_mean_size": 7.3}}}, {"quantity": "segregation energy of the lowest state, in eV (negative where it's bound)", "methods_and_checks": ["r²SCAN forms and saddles in the DFT code, from a learned potential's search, with the other methods as single points on those structures, scaled to their own lattices. They're at 0 K, with one defect in a small periodic cell. Each activation energy counts from the lowest state in its own cell, so a boundary that binds the mover can have a higher one than the crystal and still carry more. H, B, C, N and O were made to travel only as interstitials. This sort missed its lab check, of activation energies in metals. Differences between guests in one metal were off by 0.41 eV, or 148% of their measured size. Differences between metals' self-diffusion were off by 0.50 eV, or 54% of their measured size. Most guests' measurements are of the triple product, which includes segregation, and were compared with the route's top over the guest in the perfect crystal. The median of three of our higher-energy boundaries stood for a polycrystal. Each was taken in its easiest direction, though a real polycrystal needs the harder ones too."], "members": [{"member": "Cu (fcc)", "note": "This cell has three times the area of our usual one for this boundary, in which a defect can join its own image, so other movers' values in that one aren't strictly comparable.", "r²SCAN": -1.66, "PBEsol": -1.7, "RPBE": -1.45}, {"member": "Mo (bcc)", "note": "For Bi as an interstitial, or on a site beside an interstitial Mo atom, at the boundary: at its highest point along [001] the two sides have sheared by 0.5 Å, which one defect couldn't do to a wide boundary, so that barrier may depend on the cell's width. For Bi as an interstitial, or on a site beside an interstitial Mo atom, at the boundary: its highest hop along [001] moves 5 atoms at once, by 7.6 Å in all, in a cell only 9.3 Å wide, so its barrier may depend on that width.", "r²SCAN": -1.28, "PBEsol": -1.27, "RPBE": -1.27}, {"member": "Rh (fcc)", "note": "For Bi as an interstitial, or on a site beside an interstitial Rh atom, at the boundary: its highest hop along [001] moves 7 atoms at once, by 9.8 Å in all, in a cell only 9.7 Å wide, so its barrier may depend on that width.", "r²SCAN": -1.15, "PBEsol": -1.27, "RPBE": -1.13}, {"member": "Ir (fcc)", "r²SCAN": -2.22, "PBEsol": -2.34, "RPBE": -2.2}], "agreement": {"margin": 0.05, "all methods": {"on_each_member's_sign": {"agree": 4, "disagree": 0}, "on_each_pair's_order": {"agree": 5, "disagree": 0, "too_close_to_tell": 1}}, "PBEsol against r²SCAN": {"on_each_member's_sign": {"agree": 4, "disagree": 0}, "on_each_pair's_order": {"agree": 5, "disagree": 0, "too_close_to_tell": 1}, "mean_difference": -0.0675, "mean_absolute_difference_as_percent_of_the_mean_size": 4.6, "mean_absolute_difference_in_changes_between_members_as_percent_of_their_mean_size": 13.1}, "RPBE against r²SCAN": {"on_each_member's_sign": {"agree": 4, "disagree": 0}, "on_each_pair's_order": {"agree": 6, "disagree": 0}, "mean_difference": 0.065, "mean_absolute_difference_as_percent_of_the_mean_size": 4.1, "mean_absolute_difference_in_changes_between_members_as_percent_of_their_mean_size": 16.7}}}, {"quantity": "activation energy in the easiest direction less the perfect crystal's, in eV", "methods_and_checks": ["r²SCAN forms and saddles in the DFT code, from a learned potential's search, with the other methods as single points on those structures, scaled to their own lattices. They're at 0 K, with one defect in a small periodic cell. Each activation energy counts from the lowest state in its own cell, so a boundary that binds the mover can have a higher one than the crystal and still carry more. H, B, C, N and O were made to travel only as interstitials. This sort missed its lab check, of activation energies in metals. Differences between guests in one metal were off by 0.41 eV, or 148% of their measured size. Differences between metals' self-diffusion were off by 0.50 eV, or 54% of their measured size. Most guests' measurements are of the triple product, which includes segregation, and were compared with the route's top over the guest in the perfect crystal. The median of three of our higher-energy boundaries stood for a polycrystal. Each was taken in its easiest direction, though a real polycrystal needs the harder ones too."], "members": [{"member": "Cu (fcc)", "note": "This cell has three times the area of our usual one for this boundary, in which a defect can join its own image, so other movers' values in that one aren't strictly comparable.", "r²SCAN": 0.38, "PBEsol": 0.36, "RPBE": 0.38}, {"member": "Mo (bcc)", "note": "For Bi as an interstitial, or on a site beside an interstitial Mo atom, at the boundary: at its highest point along [001] the two sides have sheared by 0.5 Å, which one defect couldn't do to a wide boundary, so that barrier may depend on the cell's width. For Bi as an interstitial, or on a site beside an interstitial Mo atom, at the boundary: its highest hop along [001] moves 5 atoms at once, by 7.6 Å in all, in a cell only 9.3 Å wide, so its barrier may depend on that width.", "r²SCAN": -0.86, "PBEsol": -0.87, "RPBE": -0.67}, {"member": "Rh (fcc)", "note": "For Bi as an interstitial, or on a site beside an interstitial Rh atom, at the boundary: its highest hop along [001] moves 7 atoms at once, by 9.8 Å in all, in a cell only 9.7 Å wide, so its barrier may depend on that width.", "r²SCAN": -1.04, "PBEsol": -1.21, "RPBE": -0.94}, {"member": "Ir (fcc)", "r²SCAN": -0.62, "PBEsol": -0.6, "RPBE": -0.52}], "agreement": {"margin": 0.05, "all methods": {"on_each_member's_sign": {"agree": 4, "disagree": 0}, "on_each_pair's_order": {"agree": 6, "disagree": 0}}, "PBEsol against r²SCAN": {"on_each_member's_sign": {"agree": 4, "disagree": 0}, "on_each_pair's_order": {"agree": 6, "disagree": 0}, "mean_difference": -0.045, "mean_absolute_difference_as_percent_of_the_mean_size": 7.6, "mean_absolute_difference_in_changes_between_members_as_percent_of_their_mean_size": 12.9}, "RPBE against r²SCAN": {"on_each_member's_sign": {"agree": 4, "disagree": 0}, "on_each_pair's_order": {"agree": 6, "disagree": 0}, "mean_difference": 0.0975, "mean_absolute_difference_as_percent_of_the_mean_size": 13.4, "mean_absolute_difference_in_changes_between_members_as_percent_of_their_mean_size": 12.7}}}, {"quantity": "activation energy of that mover's dilute flux in the easiest direction less the perfect crystal's, in eV (with the segregation energy counted)", "methods_and_checks": ["r²SCAN forms and saddles in the DFT code, from a learned potential's search, with the other methods as single points on those structures, scaled to their own lattices. They're at 0 K, with one defect in a small periodic cell. Each activation energy counts from the lowest state in its own cell, so a boundary that binds the mover can have a higher one than the crystal and still carry more. H, B, C, N and O were made to travel only as interstitials. This sort missed its lab check, of activation energies in metals. Differences between guests in one metal were off by 0.41 eV, or 148% of their measured size. Differences between metals' self-diffusion were off by 0.50 eV, or 54% of their measured size. Most guests' measurements are of the triple product, which includes segregation, and were compared with the route's top over the guest in the perfect crystal. The median of three of our higher-energy boundaries stood for a polycrystal. Each was taken in its easiest direction, though a real polycrystal needs the harder ones too."], "members": [{"member": "Cu (fcc)", "note": "This cell has three times the area of our usual one for this boundary, in which a defect can join its own image, so other movers' values in that one aren't strictly comparable.", "r²SCAN": -1.29, "PBEsol": -1.35, "RPBE": -1.08}, {"member": "Mo (bcc)", "note": "For Bi as an interstitial, or on a site beside an interstitial Mo atom, at the boundary: at its highest point along [001] the two sides have sheared by 0.5 Å, which one defect couldn't do to a wide boundary, so that barrier may depend on the cell's width. For Bi as an interstitial, or on a site beside an interstitial Mo atom, at the boundary: its highest hop along [001] moves 5 atoms at once, by 7.6 Å in all, in a cell only 9.3 Å wide, so its barrier may depend on that width.", "r²SCAN": -2.14, "PBEsol": -2.14, "RPBE": -1.94}, {"member": "Rh (fcc)", "note": "For Bi as an interstitial, or on a site beside an interstitial Rh atom, at the boundary: its highest hop along [001] moves 7 atoms at once, by 9.8 Å in all, in a cell only 9.7 Å wide, so its barrier may depend on that width.", "r²SCAN": -2.18, "PBEsol": -2.48, "RPBE": -2.07}, {"member": "Ir (fcc)", "r²SCAN": -2.84, "PBEsol": -2.94, "RPBE": -2.72}], "agreement": {"margin": 0.05, "all methods": {"on_each_member's_sign": {"agree": 4, "disagree": 0}, "on_each_pair's_order": {"agree": 5, "disagree": 0, "too_close_to_tell": 1}}, "PBEsol against r²SCAN": {"on_each_member's_sign": {"agree": 4, "disagree": 0}, "on_each_pair's_order": {"agree": 5, "disagree": 0, "too_close_to_tell": 1}, "mean_difference": -0.115, "mean_absolute_difference_as_percent_of_the_mean_size": 5.4, "mean_absolute_difference_in_changes_between_members_as_percent_of_their_mean_size": 20.0}, "RPBE against r²SCAN": {"on_each_member's_sign": {"agree": 4, "disagree": 0}, "on_each_pair's_order": {"agree": 5, "disagree": 0, "too_close_to_tell": 1}, "mean_difference": 0.16, "mean_absolute_difference_as_percent_of_the_mean_size": 7.6, "mean_absolute_difference_in_changes_between_members_as_percent_of_their_mean_size": 8.1}}}]}